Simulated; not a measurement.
{"formula": "Fr6At2Br3", "space_group": "C2/m", "property": "plasma frequency and Fermi velocity", "method": {"name": "r²SCAN+rVV10", "program": "The DFT code and BoltzTraP2 26.3.1", "known_error": "In our tests on 28 metals, its plasma frequencies missed the measured ones by 13% in the median and were mostly too high, most of all in the magnets Fe and FeSn, at 1.7 and 2.6 times the measured."}, "notes": ["BoltzTraP2 interpolated the bands from 256 irreducible k-points. The sums over the Fermi surface are at 300 K, without spin–orbit coupling. The plasma frequency is Drude's, unscreened. All electrons are taken to have one mean free path λ, which isn't calculated. Correlations that make electrons heavier are left out.", "These are the figures of the magnetic order that is given, and can change much with that order.", "The remaining notes are on the crystal's structure and ground state.", "Nearly all the compounds of At and Fr from which the hull is built are copies of like elements' compounds, so a missing competing phase is likelier than usual.", "Spin–orbit coupling, left out unless a result names it, is strong in At. In our r²SCAN tests it raised four astatides' formation energies by 0.2 eV per At atom, lowered KAtF₄'s by as much, and narrowed the astatides' gaps by up to 0.9 eV."], "caution": "Some of these results are doubtful; see the notes after them.", "values": {"plasma_frequency_eV": 0.69, "rms_fermi_velocity_1e5_m_per_s": 2.19, "resistivity_times_mean_free_path_1e-16_ohm_m2": 315, "lowest_plasma_frequency_eV": 0.65, "highest_plasma_frequency_eV": 0.71, "resistivity_times_mean_free_path_along_best_axis_1e-16_ohm_m2": 260, "resistivity_times_mean_free_path_along_worst_axis_1e-16_ohm_m2": 419, "spin_polarisation_of_current_percent": -58}, "structure": {"cell": {"a": 9.341, "b": 16.161, "c": 9.352, "beta": 109.59}, "sites": [["Fr", "4i", 0.2662, 0, 0.2735], ["Fr", "8j", 0.249, 0.1621, 0.7313], ["At", "4g", 0, 0.1652, 0], ["Br", "2c", 0, 0, 0.5], ["Br", "4h", 0, 0.3284, 0.5]], "relaxed_in": "r²SCAN+rVV10", "starting_structure": "a guess, made by putting other elements into another crystal's structure, with its cell estimated from like compounds, by learned potentials and a fit to DFT's volumes"}, "ground_state": {"method": "r²SCAN+rVV10", "program": "dft", "energy_above_hull_meV_per_atom": 76, "magnetic_order": "ferromagnetic", "kind_of_order_is_decided_in_this_method": false}, "notes_on_the_results": {"notes": ["The plasma frequency is 0.71 eV at 5° from [10−1], 0.70 along b and 0.65 at 5° from [101], with a root mean square of 0.69.", "The resistivity times λ is 260 × 10⁻¹⁶ Ω m² at 2° from [10−1], 305 along b and 419 at 2° from [101], with a harmonic mean of 315.", "The mean plasma frequency is 0.31 eV for the majority spin and 0.61 eV for the minority spin, which add in squares. In these sums the two spins have 0.19 and 0.03 states per eV and atom, with root-mean-square velocities of 1.08 and 5.00 × 10⁵ m/s. With one relaxation time, the current's spin polarisation is 58%, in favour of the minority spin.", "In this method it has few carriers, whose number rests on a slight overlap of the bands, so these figures are only rough.", "The remaining notes are on the crystal's structure and ground state.", "The magnetic order is undecided, since no order with opposed spins was tried. DFT often gives a metal weak moments that the real one lacks, so this one's may not be real."]}, "run_times": {"this_property": ["r²SCAN+rVV10 single point with band energies, 5 runs (11 atoms, 135 k-points, spin-polarised): from 2.2 min (bands at 39 k-points) to 9.9 min (bands at 320 k-points) on 16 vCPUs (Intel Xeon), summing to 27 min.", "BoltzTraP2, band interpolation and Boltzmann transport, 3 runs (11 atoms, 2 bands): from 2 s (39 irreducible k-points) to 3 s (94 irreducible k-points) on 4 vCPUs (AMD EPYC), summing to 7 s.", "Together these used 7.1 vCPU-hours."]}}